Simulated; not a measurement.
{"series": "Clusters of 2 atoms on monolayer MoTe₂", "what_changes": "the metal", "about": "These values are gathered from the members' own records, and the series may have further members that aren't given here. A pair of members is compared in the methods that have both. The methods disagree on it if two put it in opposite orders, each by more than any stated margin, and it's otherwise too close to tell if one is within that margin. Signs are counted likewise. A percentage is null where the mean size is within the margin. Agreement between methods doesn't show that they're right.", "quantities": [{"quantity": "binding per atom, against lone adatoms, in eV", "methods_and_checks": ["Slab DFT in our DFT code, on the lowest flat and heaped clusters that a search with learned potentials and DFT found. Each semilocal method relaxed those, and any hybrid's or VASP's values are single points. A positive binding is a gain. One that breaks or much stretches a bond of the slab counts as reacted, and is used only where no other was found, or where most clusters react. A cluster is heaped if an atom sits on top of others, or stands over 1.2 Å above one and clearly further from the slab, so an upright one counts. Any other is called flat, and can be tilted, puckered or even three-dimensional. Either may be a saddle. This method missed our own marks against measurements. In r²SCAN+rVV10, dimers' binding on metals had a median error of 47% (0.09 eV; always guessing the measured median gives 34%), too strong in 6 of 14, with the right sign in 10 of 11 changes over 0.1 eV. Lone atoms' binding, nearly all on metals, had a median error of 26% (0.53 eV; always guessing the measured median gives 15%), too strong in 21 of 26, with the right sign in 48 of 62 changes over 0.1 eV. Whether the flat cluster of six is the lower gave the observed wetting in 50 of 59 pairs, and wrongly said 'wets' in 9 and 'does not wet' in 0, while guessing that metals alone are wetted gets 50. No nitride, silica or passivated face was among these. The search can miss a form's lowest cluster, and the slab, its mesh or a sheet's cell can be too small. A search of twice the effort from another seed, on 25 random pairs whose surface mostly stays intact, ended over 0.1 eV lower for 8 of 129 structures and as much higher for 1 (by at most 1.2 eV, or 11% of that one's binding against free atoms). It found 6 forms that the first hadn't, and missed 3. With a denser mesh (and a metal one layer thicker) or a wider sheet, the binding per atom of 12 clusters of four against free atoms moved by at most 0.09 eV (2%). Heaped less flat moved by at most 0.11 eV (10% of its mean size), but for one case whose new search missed the lowest heap, by 2.0 eV."], "members": [{"member": "Al", "note": "Its own record lists doubts.", "r²SCAN+rVV10": 0.17, "PBEsol": 0.25, "rev-vdW-DF2": 0.23, "HSE06+D3(BJ)": 0.03}, {"member": "Au", "r²SCAN+rVV10": 0.66, "PBEsol": 0.59, "rev-vdW-DF2": 0.63, "HSE06+D3(BJ)": 0.58}, {"member": "Bi", "note": "Its own record lists doubts.", "r²SCAN+rVV10": 0.97, "PBEsol": 1.24, "rev-vdW-DF2": 1.23, "HSE06+D3(BJ)": 0.96}, {"member": "Co", "note": "In r²SCAN+rVV10 the lone adatom has sunk into the surface, while 1 of the 2 atoms of the cluster that the energies use lies over 1.5 Å higher. So its bindings against lone adatoms include the cost of bringing those up, and don't say how atoms bind when they meet on top of the surface. Its flat form's atoms differ in height by 0.8 Å, so that form isn't a level layer. Its heaped form reaches 2.1 Å deeper than the flat one, into the surface or a hollow of it, and so isn't a mound on top. A reacted structure lies 1.7 eV lower in r²SCAN+rVV10. Its own record lists doubts.", "r²SCAN+rVV10": -0.39, "PBEsol": -0.5, "rev-vdW-DF2": -0.47, "HSE06+D3(BJ)": -0.36}, {"member": "Cu", "r²SCAN+rVV10": 0.27, "PBEsol": 0.35, "rev-vdW-DF2": 0.4, "HSE06+D3(BJ)": 0.16}, {"member": "Fe", "note": "In r²SCAN+rVV10 the lone adatom has sunk into the surface, while 1 of the 2 atoms of the cluster that the energies use lies over 1.5 Å higher. So its bindings against lone adatoms include the cost of bringing those up, and don't say how atoms bind when they meet on top of the surface. Its heaped form reaches 2.5 Å deeper than the flat one, into the surface or a hollow of it, and so isn't a mound on top. A reacted structure lies 3.1 eV lower in r²SCAN+rVV10. Its own record lists doubts.", "r²SCAN+rVV10": -1.04, "PBEsol": -1.07, "rev-vdW-DF2": -1.01, "HSE06+D3(BJ)": -0.92}, {"member": "In", "note": "Its own record lists doubts.", "r²SCAN+rVV10": 0.1, "PBEsol": 0.19, "rev-vdW-DF2": 0.17, "HSE06+D3(BJ)": 0.0}, {"member": "Ir", "note": "A reacted structure lies 2.2 eV lower in r²SCAN+rVV10. Its own record lists doubts.", "r²SCAN+rVV10": 0.2, "PBEsol": 0.25, "rev-vdW-DF2": 0.27, "HSE06+D3(BJ)": 0.12}, {"member": "Mg", "r²SCAN+rVV10": 0.19, "PBEsol": 0.19, "rev-vdW-DF2": 0.13}, {"member": "Mn", "note": "In r²SCAN+rVV10 the lone adatom has sunk into the surface, while 1 of the 2 atoms of the cluster that the energies use lies over 1.5 Å higher. So its bindings against lone adatoms include the cost of bringing those up, and don't say how atoms bind when they meet on top of the surface. Its flat form's atoms differ in height by 1.9 Å, so that form isn't a level layer. Its heaped form reaches 1.6 Å deeper than the flat one, into the surface or a hollow of it, and so isn't a mound on top. A reacted structure lies 2.4 eV lower in r²SCAN+rVV10. Its own record lists doubts.", "r²SCAN+rVV10": -0.73, "HSE06+D3(BJ)": -0.5}, {"member": "Nb", "note": "Its flat form's atoms differ in height by 0.8 Å, so that form isn't a level layer. A reacted structure lies 4.3 eV lower in r²SCAN+rVV10. Its own record lists doubts.", "r²SCAN+rVV10": 0.74, "HSE06+D3(BJ)": 0.66}, {"member": "Ni", "note": "Its flat form's atoms differ in height by 1.8 Å, so that form isn't a level layer. Its heaped form reaches 1.9 Å deeper than the flat one, into the surface or a hollow of it, and so isn't a mound on top. A reacted structure lies 1.1 eV lower in r²SCAN+rVV10. Its own record lists doubts.", "r²SCAN+rVV10": -0.37, "PBEsol": -0.34, "rev-vdW-DF2": -0.37, "HSE06+D3(BJ)": -0.43}, {"member": "Pd", "note": "Its own record lists doubts.", "r²SCAN+rVV10": -0.09, "PBEsol": -0.09, "rev-vdW-DF2": -0.07, "HSE06+D3(BJ)": -0.14}, {"member": "Pt", "note": "Its own record lists doubts.", "r²SCAN+rVV10": -0.02, "PBEsol": 0.0, "rev-vdW-DF2": -0.01, "HSE06+D3(BJ)": -0.02}, {"member": "Re", "note": "In r²SCAN+rVV10 the lone adatom has sunk into the surface, while 2 of the 2 atoms of the cluster that the energies use lie over 1.5 Å higher. So its bindings against lone adatoms include the cost of bringing those up, and don't say how atoms bind when they meet on top of the surface. A reacted structure lies 5.9 eV lower in r²SCAN+rVV10. Its own record lists doubts.", "r²SCAN+rVV10": -1.94, "PBEsol": -1.65, "rev-vdW-DF2": -1.59, "HSE06+D3(BJ)": -2.3}, {"member": "Rh", "note": "Its heaped form reaches 2.4 Å deeper than the flat one, into the surface or a hollow of it, and so isn't a mound on top. Its own record lists doubts.", "r²SCAN+rVV10": 0.73, "PBEsol": 0.74, "rev-vdW-DF2": 0.78, "HSE06+D3(BJ)": 0.7}, {"member": "Ru", "note": "In r²SCAN+rVV10 the lone adatom has sunk into the surface, while 2 of the 2 atoms of the cluster that the energies use lie over 1.5 Å higher. So its bindings against lone adatoms include the cost of bringing those up, and don't say how atoms bind when they meet on top of the surface. Its flat form's atoms differ in height by 0.8 Å, so that form isn't a level layer. A reacted structure lies 4.5 eV lower in r²SCAN+rVV10. Its own record lists doubts.", "r²SCAN+rVV10": -1.21, "PBEsol": -1.21, "rev-vdW-DF2": -1.25, "HSE06+D3(BJ)": -1.24}, {"member": "Sb", "r²SCAN+rVV10": 1.2, "PBEsol": 1.28, "rev-vdW-DF2": 1.28, "HSE06+D3(BJ)": 1.12}, {"member": "Sn", "note": "In PBEsol its lone adatom is another, from a wider search. Its own record lists doubts.", "r²SCAN+rVV10": 0.79, "PBEsol": 0.9, "rev-vdW-DF2": 0.86, "HSE06+D3(BJ)": 0.81}, {"member": "Ta", "note": "Its own record lists doubts.", "r²SCAN+rVV10": 1.09, "HSE06+D3(BJ)": 1.11}, {"member": "Ti", "note": "Its own record lists doubts.", "r²SCAN+rVV10": 0.39, "HSE06+D3(BJ)": 0.42}, {"member": "W", "note": "In r²SCAN+rVV10 the lone adatom has sunk into the surface, while 2 of the 2 atoms of the cluster that the energies use lie over 1.5 Å higher. So its bindings against lone adatoms include the cost of bringing those up, and don't say how atoms bind when they meet on top of the surface. A reacted structure lies 7.2 eV lower in r²SCAN+rVV10. Its own record lists doubts.", "r²SCAN+rVV10": -2.09, "PBEsol": -1.77, "rev-vdW-DF2": -1.74, "HSE06+D3(BJ)": -2.61}, {"member": "Zn", "r²SCAN+rVV10": 0.12, "PBEsol": 0.13, "rev-vdW-DF2": 0.06, "HSE06+D3(BJ)": -0.06}]}, {"quantity": "energy per atom over the bulk metal, in eV", "methods_and_checks": ["Slab DFT in our DFT code, on the lowest flat and heaped clusters that a search with learned potentials and DFT found. Each semilocal method relaxed those, and any hybrid's or VASP's values are single points. A positive binding is a gain. One that breaks or much stretches a bond of the slab counts as reacted, and is used only where no other was found, or where most clusters react. A cluster is heaped if an atom sits on top of others, or stands over 1.2 Å above one and clearly further from the slab, so an upright one counts. Any other is called flat, and can be tilted, puckered or even three-dimensional. Either may be a saddle. This method missed our own marks against measurements. In r²SCAN+rVV10, dimers' binding on metals had a median error of 47% (0.09 eV; always guessing the measured median gives 34%), too strong in 6 of 14, with the right sign in 10 of 11 changes over 0.1 eV. Lone atoms' binding, nearly all on metals, had a median error of 26% (0.53 eV; always guessing the measured median gives 15%), too strong in 21 of 26, with the right sign in 48 of 62 changes over 0.1 eV. Whether the flat cluster of six is the lower gave the observed wetting in 50 of 59 pairs, and wrongly said 'wets' in 9 and 'does not wet' in 0, while guessing that metals alone are wetted gets 50. No nitride, silica or passivated face was among these. The search can miss a form's lowest cluster, and the slab, its mesh or a sheet's cell can be too small. A search of twice the effort from another seed, on 25 random pairs whose surface mostly stays intact, ended over 0.1 eV lower for 8 of 129 structures and as much higher for 1 (by at most 1.2 eV, or 11% of that one's binding against free atoms). It found 6 forms that the first hadn't, and missed 3. With a denser mesh (and a metal one layer thicker) or a wider sheet, the binding per atom of 12 clusters of four against free atoms moved by at most 0.09 eV (2%). Heaped less flat moved by at most 0.11 eV (10% of its mean size), but for one case whose new search missed the lowest heap, by 2.0 eV."], "members": [{"member": "Al", "note": "Its own record lists doubts.", "r²SCAN+rVV10": 2.13, "PBEsol": 1.99, "rev-vdW-DF2": 1.79}, {"member": "Au", "r²SCAN+rVV10": 1.77, "PBEsol": 1.65, "rev-vdW-DF2": 1.47}, {"member": "Co", "note": "Its flat form's atoms differ in height by 0.8 Å, so that form isn't a level layer. Its heaped form reaches 2.1 Å deeper than the flat one, into the surface or a hollow of it, and so isn't a mound on top. A reacted structure lies 1.7 eV lower in r²SCAN+rVV10. Its own record lists doubts.", "r²SCAN+rVV10": 1.85, "PBEsol": 1.79, "rev-vdW-DF2": 1.76}, {"member": "Cu", "r²SCAN+rVV10": 2.11, "PBEsol": 1.98, "rev-vdW-DF2": 1.84}, {"member": "Fe", "note": "Its heaped form reaches 2.5 Å deeper than the flat one, into the surface or a hollow of it, and so isn't a mound on top. A reacted structure lies 3.1 eV lower in r²SCAN+rVV10. Its own record lists doubts.", "r²SCAN+rVV10": 2.47, "PBEsol": 2.42, "rev-vdW-DF2": 2.33}, {"member": "Ir", "note": "A reacted structure lies 2.2 eV lower in r²SCAN+rVV10. Its own record lists doubts.", "r²SCAN+rVV10": 3.95, "PBEsol": 3.87, "rev-vdW-DF2": 3.78}, {"member": "Mg", "r²SCAN+rVV10": 1.28, "PBEsol": 1.14, "rev-vdW-DF2": 0.95}, {"member": "Nb", "note": "Its flat form's atoms differ in height by 0.8 Å, so that form isn't a level layer. A reacted structure lies 4.3 eV lower in r²SCAN+rVV10. Its own record lists doubts.", "r²SCAN+rVV10": 3.86, "PBEsol": 3.91, "rev-vdW-DF2": 3.79}, {"member": "Ni", "note": "Its flat form's atoms differ in height by 1.8 Å, so that form isn't a level layer. Its heaped form reaches 1.9 Å deeper than the flat one, into the surface or a hollow of it, and so isn't a mound on top. A reacted structure lies 1.1 eV lower in r²SCAN+rVV10. Its own record lists doubts.", "r²SCAN+rVV10": 1.28, "PBEsol": 1.22, "rev-vdW-DF2": 1.23}, {"member": "Pd", "note": "Its own record lists doubts.", "r²SCAN+rVV10": 1.67, "PBEsol": 1.59, "rev-vdW-DF2": 1.57}, {"member": "Pt", "note": "Its own record lists doubts.", "r²SCAN+rVV10": 2.51, "PBEsol": 2.42, "rev-vdW-DF2": 2.4}, {"member": "Re", "note": "A reacted structure lies 5.9 eV lower in r²SCAN+rVV10. Its own record lists doubts.", "r²SCAN+rVV10": 5.11, "PBEsol": 5.16, "rev-vdW-DF2": 4.91}, {"member": "Rh", "note": "Its heaped form reaches 2.4 Å deeper than the flat one, into the surface or a hollow of it, and so isn't a mound on top. Its own record lists doubts.", "r²SCAN+rVV10": 1.99, "PBEsol": 2.01, "rev-vdW-DF2": 1.96}, {"member": "Ru", "note": "Its flat form's atoms differ in height by 0.8 Å, so that form isn't a level layer. A reacted structure lies 4.5 eV lower in r²SCAN+rVV10. Its own record lists doubts.", "r²SCAN+rVV10": 3.75, "PBEsol": 3.92, "rev-vdW-DF2": 3.86}, {"member": "Ta", "note": "Its own record lists doubts.", "r²SCAN+rVV10": 4.77, "PBEsol": 4.63, "rev-vdW-DF2": 4.57}, {"member": "Ti", "note": "Its own record lists doubts.", "r²SCAN+rVV10": 2.67, "PBEsol": 2.88, "rev-vdW-DF2": 2.85}, {"member": "W", "note": "A reacted structure lies 7.2 eV lower in r²SCAN+rVV10. Its own record lists doubts.", "r²SCAN+rVV10": 5.46, "PBEsol": 5.38, "rev-vdW-DF2": 5.13}, {"member": "Zn", "r²SCAN+rVV10": 1.36, "PBEsol": 1.24, "rev-vdW-DF2": 0.89}], "agreement": {"margin": 0.04, "all methods": {"on_each_member's_sign": {"agree": 18, "disagree": 0}, "on_each_pair's_order": {"agree": 141, "disagree": 7, "too_close_to_tell": 5}}, "PBEsol against r²SCAN+rVV10": {"on_each_member's_sign": {"agree": 18, "disagree": 0}, "on_each_pair's_order": {"agree": 144, "disagree": 1, "too_close_to_tell": 8}, "mean_difference": -0.0439, "mean_absolute_difference_as_percent_of_the_mean_size": 3.6, "mean_absolute_difference_in_changes_between_members_as_percent_of_their_mean_size": 7.2}, "rev-vdW-DF2 against r²SCAN+rVV10": {"on_each_member's_sign": {"agree": 18, "disagree": 0}, "on_each_pair's_order": {"agree": 141, "disagree": 7, "too_close_to_tell": 5}, "mean_difference": -0.162, "mean_absolute_difference_as_percent_of_the_mean_size": 7.0, "mean_absolute_difference_in_changes_between_members_as_percent_of_their_mean_size": 12.3}}}, {"quantity": "heaped less flat, for the whole cluster (positive if flat is lower), in eV", "methods_and_checks": ["Slab DFT in our DFT code, on the lowest flat and heaped clusters that a search with learned potentials and DFT found. Each semilocal method relaxed those, and any hybrid's or VASP's values are single points. A positive binding is a gain. One that breaks or much stretches a bond of the slab counts as reacted, and is used only where no other was found, or where most clusters react. A cluster is heaped if an atom sits on top of others, or stands over 1.2 Å above one and clearly further from the slab, so an upright one counts. Any other is called flat, and can be tilted, puckered or even three-dimensional. Either may be a saddle. This method missed our own marks against measurements. In r²SCAN+rVV10, dimers' binding on metals had a median error of 47% (0.09 eV; always guessing the measured median gives 34%), too strong in 6 of 14, with the right sign in 10 of 11 changes over 0.1 eV. Lone atoms' binding, nearly all on metals, had a median error of 26% (0.53 eV; always guessing the measured median gives 15%), too strong in 21 of 26, with the right sign in 48 of 62 changes over 0.1 eV. Whether the flat cluster of six is the lower gave the observed wetting in 50 of 59 pairs, and wrongly said 'wets' in 9 and 'does not wet' in 0, while guessing that metals alone are wetted gets 50. No nitride, silica or passivated face was among these. The search can miss a form's lowest cluster, and the slab, its mesh or a sheet's cell can be too small. A search of twice the effort from another seed, on 25 random pairs whose surface mostly stays intact, ended over 0.1 eV lower for 8 of 129 structures and as much higher for 1 (by at most 1.2 eV, or 11% of that one's binding against free atoms). It found 6 forms that the first hadn't, and missed 3. With a denser mesh (and a metal one layer thicker) or a wider sheet, the binding per atom of 12 clusters of four against free atoms moved by at most 0.09 eV (2%). Heaped less flat moved by at most 0.11 eV (10% of its mean size), but for one case whose new search missed the lowest heap, by 2.0 eV."], "members": [{"member": "Au", "r²SCAN+rVV10": -0.09, "PBEsol": 0.03, "rev-vdW-DF2": -0.12, "HSE06+D3(BJ)": 0.03}, {"member": "Bi", "note": "Its own record lists doubts.", "r²SCAN+rVV10": 0.1, "PBEsol": 0.1, "rev-vdW-DF2": 0.1, "HSE06+D3(BJ)": 0.22}, {"member": "Cu", "r²SCAN+rVV10": 0.09, "PBEsol": 0.14, "rev-vdW-DF2": -0.03, "HSE06+D3(BJ)": 0.11}, {"member": "Fe", "note": "Its heaped form reaches 2.5 Å deeper than the flat one, into the surface or a hollow of it, and so isn't a mound on top. A reacted structure lies 3.1 eV lower in r²SCAN+rVV10. Its own record lists doubts.", "r²SCAN+rVV10": -1.14, "PBEsol": -1.24, "HSE06+D3(BJ)": -0.97}, {"member": "Ir", "note": "A reacted structure lies 2.2 eV lower in r²SCAN+rVV10. Its own record lists doubts.", "r²SCAN+rVV10": 0.14, "PBEsol": 0.68, "rev-vdW-DF2": 0.37, "HSE06+D3(BJ)": 0.3}, {"member": "Mg", "r²SCAN+rVV10": 0.29, "HSE06+D3(BJ)": 0.35}, {"member": "Mn", "note": "Its flat form's atoms differ in height by 1.9 Å, so that form isn't a level layer. Its heaped form reaches 1.6 Å deeper than the flat one, into the surface or a hollow of it, and so isn't a mound on top. A reacted structure lies 2.4 eV lower in r²SCAN+rVV10. Its own record lists doubts.", "r²SCAN+rVV10": 1.01, "HSE06+D3(BJ)": 1.83}, {"member": "Nb", "note": "Its flat form's atoms differ in height by 0.8 Å, so that form isn't a level layer. A reacted structure lies 4.3 eV lower in r²SCAN+rVV10. Its own record lists doubts.", "r²SCAN+rVV10": 0.77, "rev-vdW-DF2": 0.72, "HSE06+D3(BJ)": 0.89}, {"member": "Ni", "note": "Its flat form's atoms differ in height by 1.8 Å, so that form isn't a level layer. Its heaped form reaches 1.9 Å deeper than the flat one, into the surface or a hollow of it, and so isn't a mound on top. A reacted structure lies 1.1 eV lower in r²SCAN+rVV10. Its own record lists doubts.", "r²SCAN+rVV10": -0.14, "PBEsol": -0.08, "rev-vdW-DF2": -0.04, "HSE06+D3(BJ)": 0.05}, {"member": "Pt", "note": "Its own record lists doubts.", "r²SCAN+rVV10": 0.85, "PBEsol": 1.03, "rev-vdW-DF2": 0.73}, {"member": "Re", "note": "A reacted structure lies 5.9 eV lower in r²SCAN+rVV10. Its own record lists doubts.", "r²SCAN+rVV10": -0.62, "PBEsol": -0.58, "rev-vdW-DF2": -0.5, "HSE06+D3(BJ)": -0.64}, {"member": "Ru", "note": "Its flat form's atoms differ in height by 0.8 Å, so that form isn't a level layer. A reacted structure lies 4.5 eV lower in r²SCAN+rVV10. Its own record lists doubts.", "HSE06+D3(BJ)": 0.68}, {"member": "Sb", "r²SCAN+rVV10": 0.08, "PBEsol": 0.05}, {"member": "Ta", "note": "Its own record lists doubts.", "r²SCAN+rVV10": 1.26, "HSE06+D3(BJ)": 1.44}, {"member": "W", "note": "A reacted structure lies 7.2 eV lower in r²SCAN+rVV10. Its own record lists doubts.", "r²SCAN+rVV10": 0.12, "PBEsol": 0.21, "rev-vdW-DF2": 0.2, "HSE06+D3(BJ)": 0.15}, {"member": "Zn", "r²SCAN+rVV10": 0.25, "PBEsol": 0.24, "HSE06+D3(BJ)": 0.29}]}]}